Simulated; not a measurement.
{"formula": "LaZnAl11O19", "space_group": "P6_3mc", "property": "lattice thermal conductivity", "of": {"temperature_K": 300}, "method": {"name": "the phonons' Boltzmann equation with three-phonon, four-phonon and isotope scattering, and wave-like tunnelling between branches, on forces from r²SCAN", "program": "The DFT code, phono3py 4.13 and FourPhonon 1.3, with our own scripts for the force constants", "known_error": "Our test against measurement left out runs that failed such a check."}, "notes": ["The crystal is taken as perfectly ordered, and any mixing of its elements on one kind of site, as in a solid solution, would usually lower the conductivity, and greatly if their masses differ widely.", "An element's sites are numbered in the order in which the structure lists them.", "Wavevectors q are in the reciprocal axes of the conventional cell.", "The remaining notes are on the crystal's structure and ground state.", "The gap in r²SCAN is typically 20 to 30% too narrow, by our tests."], "caution": "Some of these results are doubtful; see the notes after them.", "values": {"conductivity_W_per_m_K": null}, "structure": {"cell": {"a": 5.585, "c": 22.091}, "sites": [["La", "2b", "1/3", "2/3", 0.0003], ["Zn", "2b", "1/3", "2/3", 0.2751], ["Al", "2a", 0, 0, 0.2509], ["Al", "2a", 0, 0, 0.4853], ["Al", "2b", "1/3", "2/3", 0.4367], ["Al", "2b", "1/3", "2/3", 0.558], ["Al", "2b", "1/3", "2/3", 0.7233], ["Al", "6c", 0.1673, 0.8327, 0.8558], ["Al", "6c", 0.1682, 0.8318, 0.1406], ["O", "2a", 0, 0, 0.103], ["O", "2a", 0, 0, 0.4019], ["O", "2b", "1/3", "2/3", 0.1863], ["O", "2b", "1/3", "2/3", 0.805], ["O", "6c", 0.1474, 0.8526, 0.305], ["O", "6c", 0.1566, 0.8434, 0.6976], ["O", "6c", 0.1805, 0.8195, 0.4976], ["O", "6c", 0.4935, 0.5065, 0.8998], ["O", "6c", 0.4962, 0.5038, 0.0966]], "relaxed_in": "r²SCAN", "starting_structure": "a guess, made by putting other elements into another crystal's structure, and relaxing or resizing it with learned potentials"}, "ground_state": {"method": "r²SCAN", "program": "dft", "energy_above_hull_meV_per_atom": 0, "magnetic_order": "none"}, "notes_on_the_results": {"notes": ["The conductivity isn't settled, since the mesh of phonons is too coarse for it.", "The solution itself came to 6.91 W/(m K), as a mean over directions. That and the figures below may be far off, and count as no values. The force constants were fitted to the forces in 24 randomly displaced supercells, with Born charges found by perturbation theory with r²SCAN.", "By direction, the solution came to 7.34 W/(m K) in the plane of a and b, and 6.06 along c. These values by direction aren't settled, since the mesh of phonons is too coarse for them.", "The heat capacity is 2.92 MJ/(m³ K). In displacements as large as classical thermal motion's, the cubic forces are 12% of the harmonic ones. The strongest bonds set that figure, which says little of a loosely held atom. Over all the modes, most of which carry little heat, the phonons' widths are on average 1.0% of their frequencies. Four-phonon collisions make 4% of the scattering of those that carry the heat.", "Half of the heat is carried by phonons below 103 cm⁻¹, and nine tenths below 300, in a spectrum that reaches 879. Half is carried by free paths of over 31 nm, in modes that hold 0.75% of the heat capacity. Half is carried by phonons that are faster than 4.1 km/s, and half by those that live longer than 6.4 ps. These medians follow whichever modes still carry the heat, so more scattering can raise them.", "By frequency, in steps of 50 cm⁻¹ from zero, the shares of the heat are 19, 31, 22, 8, 4, 6, 3 and 2%, with 4% above 400. By branch, counted from the lowest at each wavevector, the first 6 carry 12, 22, 6, 5, 4 and 3%, and the other 186 together 48%.", "These are the 8 modes with the largest shares of the heat on this mesh of 75 wavevectors, each with its number of equivalent wavevectors, its frequency, speed and lifetime, and their joint share: branch 2 at q = (1/5, 0, 1/3), ×12, 71 cm⁻¹, 4.1 km/s, 15 ps, 9.9%; branch 2 at q = (1/5, 0, 0), ×6, 66 cm⁻¹, 4.3 km/s, 17 ps, 7.2%; branch 13 at q = (1/5, 0, 1/3), ×12, 143 cm⁻¹, 5.1 km/s, 6.5 ps, 6.3%; branch 2 at q = (0, 0, 1/3), ×2, 25 cm⁻¹, 4.9 km/s, 110 ps, 5.0%; branch 1 at q = (0, 0, 1/3), ×2, 25 cm⁻¹, 4.9 km/s, 110 ps, 5.0%; branch 3 at q = (0, 0, 1/3), ×2, 43 cm⁻¹, 8.3 km/s, 36 ps, 4.6%; branch 1 at q = (1/5, 0, 1/3), ×12, 67 cm⁻¹, 2.9 km/s, 11 ps, 3.9%; branch 13 at q = (1/5, 0, 0), ×6, 143 cm⁻¹, 5.3 km/s, 5.6 ps, 3.4%. The modes nearest Γ also stand for the longer waves that the mesh misses, so their shares, and those of the lowest frequencies, depend on the mesh.", "It would be 4% higher without four-phonon scattering, 3% higher with one isotope of each element, and the same by relaxation times, which treat every collision as resisting the flow. Tunnelling between modes gives 13% of it, or 0.92 W/(m K), which is left out of the shares of the heat above. Our own correction for the longest sound waves, which phono3py's mesh samples poorly, gives 4% of the conductivity. In grains of 100 nm, whose walls scatter every phonon, it is 5.02 W/(m K), or 73% as much. That includes 0.92 W/(m K) of tunnelling, which was calculated again with the walls' scattering added to the modes' widths. Of the heat in those grains, tunnelling aside, half is carried below 143 cm⁻¹ and nine tenths below 346, and the lowest three branches carry 27%. Tunnelling isn't calculated again for the mean values without four-phonon scattering and with one isotope of each element, but is held at 0.92 W/(m K).", "By the fitted force constants, the lowest optical mode at Γ is 68 cm⁻¹, moving the atoms mostly perpendicular to c, with 49% of its kinetic energy on La, 23% on Al (11% on Al6) and 22% on O; and the lowest mode of the waves that double the cell, at A, is 37 cm⁻¹, moving the atoms mostly perpendicular to c, with 36% of its kinetic energy on O, 36% on Al and 20% on La. Under 40 cm⁻¹ the fit can be off by tens of cm⁻¹, and can hide a weak instability. A mode can be low because its atoms are heavy, so these shares needn't show which atom is held most loosely.", "A separate calculation of its harmonic spectrum, by frozen waves, found no imaginary mode at its own wavevectors."]}, "run_times": {"this_property": ["Drawing of randomly displaced supercells: 6 s on 4 vCPUs (AMD EPYC).", "r²SCAN single point, 28 runs: from 23 s (192 atoms, 4 k-points) to 78 s (320 atoms, 4 k-points) on 16 vCPUs, summing to 20 min.", "r²SCAN DFPT permittivity and Born charges with their ground state (64 atoms, 16 k-points, further k-points of its own for the field's response): 49 s on 16 vCPUs (AMD EPYC).", "phono3py and FourPhonon, phonon Boltzmann transport with three-phonon scattering and randomly sampled four-phonon processes, after a fit of force constants to given forces (64 atoms, 75 three-phonon q-points): 23 min on 16 vCPUs (AMD EPYC).", "Together these used 12 vCPU-hours."]}}